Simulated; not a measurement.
{"subject": "Segregation of Mo to the Σ5 (001) twist boundary of Rh (fcc)", "series": ["Guests at the Σ5 (001) twist boundary of Rh (fcc), in which the guest changes", "Mo at the grain boundaries of Rh (fcc), in which the boundary changes", "Mo at the Σ5 (001) twist boundary of fcc metals, in which the host changes"], "method": "Plane-wave PAW r²SCAN, at a cutoff of 450 eV, with no spin–orbit coupling, zero-point energy or entropy. The periodic cell has 150 sites and one guest for every 0.72 nm² of the boundary, 8.5 Å from its images. Its size is fixed, and its second boundary, whose atoms are held, is 13.6 Å away. The learned potential PET-MAD proposed forms at the boundary from 35 starts. r²SCAN relaxed 10 of those forms, mostly the likeliest to be lowest. The perfect crystal, in a cell of 108 sites, was searched likewise. The starts had the guest both on sites and in holes, and an atom that it replaces goes to the perfect crystal. The boundary has more symmetry than the whole cell, so some of the forms that were relaxed may be near copies. Only the lowest of any that match is listed. A guest beside a vacancy wasn't tried, and a large one may lie lower there. Relaxations ran to 0.015 eV/Å, looser than the program's default, on 5 k-points with a Gaussian smearing of 0.25 eV. Each energy is a single point on 27 k-points, at a smearing of 0.15 eV, with a search for lower electronic states, extrapolated to no smearing. In those the program solves a few k-points and interpolates to the rest, which isn't its default, and the search's trials take a coarser mesh. The other cells' meshes are about as dense. The other methods are such single points on r²SCAN's lowest structures, scaled to their own volume of Rh: PBEsol (360 eV, lengths × 0.9943) and RPBE (360 eV, lengths × 1.0142). Neighbours are an element's atoms up to 1.25 times as far as its nearest. A segregation energy is a form's energy less that of the guest's lowest form in the perfect crystal, so a negative one means that the boundary binds it. Whether the guest would dissolve or precipitate isn't tested.", "known_errors": "In our tests on 14 cases in metals, twice the area moved the lowest segregation energy by 0.04 eV on average (6% of the mean size, and at most 0.20 eV), and the change in the work of separation by 0.05 eV on average (5% of the mean size, and at most 0.39 eV). Harder searches on other potentials found a form over 0.05 eV lower, in the bulk or at the boundary, in none of 40 random cases, and on the faces in 1 of 40.", "lab_check": "This sort missed its lab check, of segregation energies in metals. Differences between guests' enthalpies in one metal were off by 0.43 eV, or 139% of their measured size. The median of three of our higher-energy boundaries stood for a polycrystal. Ours is the lowest site's energy at 0 K, while a measurement is made hot, and averages over many sites.", "clean_boundary": {"method": "r²SCAN", "crystal": "fcc", "sigma": 5, "disorientation_deg": 36.87, "energy_J_m2": 1.203, "excess_volume_A": 0.25, "work_of_separation_J_m2": 4.09, "roomiest_hole_radius_A": 2.0, "roomiest_hole_radius_in_the_bulk_A": 1.9, "repeat_in_coincidence_cells": 1, "found_by": "A search of 1,241 trials on interatomic potentials, ranked by the learned PET-MAD, varied the grains' slide, the boundary's number of atoms and its repeat, at the crystal's composition. r²SCAN relaxed the lowest candidates, and this is the lowest of those that ended soundly, or the simplest that ties with it. Another form lies within 3% of its energy."}, "in_the_perfect_crystal": [{"form": "in place of Rh", "r²SCAN": {"site_without_the_guest": {"neighbours": "12 Rh at a mean 2.69 Å", "Voronoi_volume_A3": 13.7}, "guest_to_neighbours_A": {"Rh": [2.67, 2.67, 2.67, 2.67, 2.67, 2.67, 2.67, 2.67, 2.67, 2.67, 2.67, 2.67]}, "guest_Voronoi_volume_A3": 13.5, "largest_move_of_the_host_A": 0.03, "guest_Bader_charge_e": 1.08}}], "at_the_boundary": [{"form": "in place of Rh, 3.0 Å from the plane", "r²SCAN": {"site_without_the_guest": {"neighbours": "12 Rh at a mean 2.69 Å", "Voronoi_volume_A3": 13.7}, "guest_to_neighbours_A": {"Rh": [2.6, 2.61, 2.61, 2.63, 2.66, 2.67, 2.7, 2.71, 2.72, 2.72, 2.73, 2.74]}, "guest_Voronoi_volume_A3": 13.5, "largest_move_of_the_host_A": 0.05, "guest_Bader_charge_e": 1.09, "segregation_energy_eV": -0.16}}, {"form": "in place of Rh, 3.0 Å from the plane (the tightest site)", "r²SCAN": {"site_without_the_guest": {"neighbours": "12 Rh at a mean 2.67 Å", "Voronoi_volume_A3": 13.5}, "guest_to_neighbours_A": {"Rh": [2.62, 2.62, 2.62, 2.62, 2.67, 2.68, 2.68, 2.68, 2.69, 2.69, 2.69, 2.7]}, "guest_Voronoi_volume_A3": 13.4, "largest_move_of_the_host_A": 0.04, "guest_Bader_charge_e": 1.08, "segregation_energy_eV": 0.05}}, {"form": "in place of Rh, 0.9 Å from the plane (the roomiest site)", "r²SCAN": {"site_without_the_guest": {"neighbours": "12 Rh at a mean 2.77 Å", "Voronoi_volume_A3": 15.3}, "guest_to_neighbours_A": {"Rh": [2.7, 2.7, 2.7, 2.7, 2.72, 2.72, 2.72, 2.72, 2.83, 2.83, 2.84, 2.84]}, "guest_Voronoi_volume_A3": 15.0, "largest_move_of_the_host_A": 0.03, "guest_Bader_charge_e": 1.04, "segregation_energy_eV": 0.31}}], "lowest_form": {"segregation_energy_eV": {"r²SCAN": -0.16, "PBEsol": -0.17, "RPBE": -0.15}, "agreement": "The methods agree on the sign. In r²SCAN, PBEsol and RPBE the boundary binds the guest. They span 0.02 eV, or 12% of the largest."}, "cohesion": {"method": "The cell is parted at the weakest cut that was found for the clean boundary (others may be as weak) by 13 Å of vacuum, with a dipole correction, and relaxed. The change in the work of separation is the guest's energy on the faces less that in its lowest form at the boundary (Rice and Wang's measure), so a positive one strengthens it and a negative one embrittles it. This is ideal brittle parting, with no plasticity, and it matters only as far as the guest gathers there. r²SCAN relaxed 1 of the potential's forms on the faces.", "lab_check": "This sort passed its lab check, of the sign of a guest's effect on cohesion in metals. Most of those measurements are loose, and the size of the change is unchecked.", "with_the_guest_in_its_lowest_form_on_or_just_under_either_face": {"form": "in place of Rh, 1.7 Å beneath the outermost plane of a face", "r²SCAN": {"site_without_the_guest": {"neighbours": "12 Rh at a mean 2.67 Å", "Voronoi_volume_A3": 13.4}, "guest_to_neighbours_A": {"Rh": [2.57, 2.57, 2.57, 2.57, 2.67, 2.67, 2.67, 2.67, 2.75, 2.75, 2.75, 2.75]}, "guest_Voronoi_volume_A3": 13.3, "largest_move_of_the_host_A": 0.03, "guest_Bader_charge_e": 1.14, "change_in_work_function_eV": -0.07, "segregation_energy_eV": -0.37}, "change_in_work_of_separation_eV_per_guest": {"r²SCAN": -0.21, "PBEsol": -0.18, "RPBE": -0.19}, "at_this_coverage": {"r²SCAN": {"J_m2": -0.05, "percent_of_the_clean_work": -1.1}}, "agreement": "The methods agree on the sign. In r²SCAN, PBEsol and RPBE it lowers the work of separation of the boundary. They span 0.03 eV, or 14% of the largest."}, "with_the_guest_left_where_that_cut_finds_it": "the same form"}, "structure": {"about": "The lowest form at the boundary, relaxed in r²SCAN, in Å, from the guest outwards. The boundary is normal to z.", "cell": [[6.009, 6.009, 0.0], [-6.009, 6.009, 0.0], [-1.795, 2.99, 29.013]], "atoms": "Mo 0.00 0.00 0.00; Rh -0.62 -1.82 1.75; Rh -1.83 0.56 1.77; Rh 1.83 -0.65 1.75; Rh -1.17 2.36 -0.06; Rh 2.38 1.18 -0.06; Rh -2.37 -1.22 -0.11; Rh 1.21 -2.42 -0.07; Rh -1.77 0.58 -1.97; Rh 0.61 1.77 -1.97; Rh 0.61 1.78 1.97; Rh -0.57 -1.81 -1.97; Rh 1.80 -0.61 -1.97; Rh 1.20 3.56 -0.07; Rh -3.59 1.17 -0.06; Rh -1.16 -3.62 -0.07; Rh 3.61 -1.20 -0.10; Rh 0.02 -0.02 -3.88; Rh 1.23 -0.01 4.05; Rh -1.13 1.20 4.05; Rh -2.97 3.01 1.75; Rh -4.19 -0.66 1.75; Rh 4.20 0.58 1.76; Rh 3.03 3.00 1.74; Rh -0.61 4.22 1.76; Rh -2.36 -1.23 3.80; Rh -0.58 4.18 -1.98; Rh -4.20 -0.62 -1.98; Rh -2.99 -3.03 -1.98; Rh 4.22 0.60 -1.98; Rh -1.18 2.38 -3.88; Rh 0.62 -4.22 -1.98; Rh -2.37 -1.22 -3.88; Rh 2.41 1.18 -3.88; Rh 3.02 -3.03 -1.98; Rh 0.63 -4.23 2.00; Rh 0.09 -2.44 4.05; Rh 1.23 -2.42 -3.88; Rh 2.44 2.36 4.05; Rh 0.07 3.57 4.05; Rh -3.61 1.19 -3.89; Rh 3.67 -1.23 3.83; Rh 1.23 3.61 -3.89; Rh -1.19 -3.64 -3.89; Rh 3.65 -1.23 -3.90; Rh -3.57 2.36 4.05; Rh -0.56 -0.63 5.86; Rh -5.99 -0.01 -0.07; Rh -1.79 0.58 -5.78; Rh 0.63 1.79 -5.77; Rh -0.58 -1.83 -5.78; Rh 1.83 -0.62 -5.78; Rh 0.65 1.78 5.90; Rh -4.78 -0.01 4.05; Rh 1.87 -1.82 5.87; Rh 4.87 1.20 4.05; Rh -2.95 0.56 5.86; Rh 3.06 0.56 5.86; Rh -1.76 2.99 5.87; Rh -1.75 -3.01 5.86; Rh -0.58 4.18 -5.78; Rh -4.18 -0.62 -5.78; Rh 0.01 -6.03 -3.88; Rh -2.98 -3.02 -5.78; Rh 0.63 -4.22 -5.78; Rh 4.22 0.58 -5.78; Rh 3.03 -3.03 -5.78; Rh 0.65 -4.23 5.90; Rh 1.86 4.19 5.86; Rh 0.03 -0.02 -7.65; Rh 1.25 -0.03 7.78; Rh -1.16 1.18 7.78; Rh -0.56 5.38 5.87; Rh -1.19 2.39 -7.69; Rh 0.04 -2.42 7.78; Rh -2.38 -1.23 -7.69; Rh 2.43 1.20 -7.69; Rh 1.24 -2.43 -7.69; Rh -2.36 -1.23 7.78; Rh 2.46 2.38 7.78; Rh 0.04 3.59 7.78; Rh 1.24 3.58 -7.69; Rh -1.19 -3.62 -7.69; Rh 3.63 -1.23 -7.69; Rh -3.55 2.38 7.78; Rh -4.76 -0.03 7.78; Rh 4.85 1.18 7.78; Rh 2.43 -4.81 -7.69; Rh -2.36 4.78 7.78; Rh -1.76 0.56 -9.51; Rh 0.61 1.77 -9.51; Rh -0.55 -1.81 -9.51; Rh 1.82 -0.60 -9.51; Rh -0.56 -0.62 9.68; Rh 0.03 -6.03 -7.66; Rh 0.64 1.78 9.68; Rh 1.85 -1.83 9.68; Rh -2.97 0.58 9.68; Rh 3.04 0.58 9.68; Rh -1.75 2.98 9.68; Rh -1.75 -3.03 9.68; Rh -4.19 -0.60 -9.51; Rh 0.61 -4.24 -9.51; Rh 4.25 0.56 -9.51; Rh -2.98 -3.02 -9.76; Rh 3.03 -3.02 -9.76; Rh 1.85 4.18 9.68; Rh -0.56 5.39 9.68; Rh 5.46 -1.81 -9.51; Rh -5.36 1.78 9.68; Rh 0.03 -0.01 -11.56; Rh 1.24 -0.03 11.58; Rh -1.15 1.18 11.58; Rh 0.04 -2.42 11.58; Rh -2.37 -1.23 11.58; Rh 2.45 2.37 11.58; Rh -2.40 1.21 -11.80; Rh 1.24 2.41 -11.80; Rh -1.19 -2.44 -11.81; Rh 2.45 -1.23 -11.81; Rh 0.04 3.59 11.58; Rh -3.56 2.37 11.58; Rh -3.56 -1.23 -11.81; Rh 3.61 1.21 -11.80; Rh 1.24 -3.59 -11.80; Rh -4.77 -0.02 11.58; Rh 4.85 1.18 11.58; Rh -2.37 4.78 11.58; Rh 4.82 -2.44 -11.81; Rh 0.03 -6.02 -11.56; Rh -0.57 -0.63 13.48; Rh 0.64 1.79 13.48; Rh 1.84 -1.83 13.48; Rh -0.57 1.78 -13.62; Rh -1.76 -0.61 -13.62; Rh 0.62 -1.80 -13.62; Rh 1.82 0.59 -13.62; Rh -2.96 0.58 13.48; Rh 3.05 0.58 13.48; Rh -1.77 2.98 13.48; Rh -1.77 -3.03 13.47; Rh 1.84 4.17 13.48; Rh 0.62 4.21 -13.62; Rh -0.57 -4.23 -13.62; Rh 4.25 -0.61 -13.62; Rh -2.98 -3.02 -13.66; Rh 3.03 -3.02 -13.66; Rh -0.57 5.38 13.48; Rh -5.37 1.79 13.48; Rh 1.82 -5.42 -13.62"}, "run_times": ["relaxations with the learned potential PET-MAD, which propose the guest's sites, 3 runs (108 to 150 atoms): 95 to 116 s each on 16 vCPUs (AMD EPYC, Intel Xeon).", "r²SCAN relaxation, 16 runs (108 to 150 atoms): 100 to 841 s each on 8 vCPUs (AMD EPYC, Intel Xeon).", "r²SCAN single point, with a search for lower electronic states, in the DFT code, 2 runs (108 to 150 atoms): 33 to 117 s each on one H200.", "r²SCAN single point, with a search for lower electronic states, in the DFT code, 9 runs (108 to 150 atoms): 361 to 3,027 s each on 16 vCPUs (AMD EPYC, Intel Xeon).", "PBEsol stresses of the perfect crystal, for its lattice, in the DFT code (1 atoms): 6 s on 16 vCPUs (AMD EPYC).", "PBEsol single point, with a search for lower electronic states, in the DFT code, 2 runs (108 atoms): 144 to 250 s each on 8 vCPUs (AMD EPYC).", "RPBE stresses of the perfect crystal, for its lattice, in the DFT code (1 atoms): 5 s on 16 vCPUs (AMD EPYC).", "RPBE single point, with a search for lower electronic states, in the DFT code, 2 runs (108 atoms): 247 to 373 s each on 8 vCPUs (AMD EPYC).", "r²SCAN single point, with a search for lower electronic states, in the DFT code (150 atoms): 690 s on 32 vCPUs (Intel Xeon).", "PBEsol single point, with a search for lower electronic states, in the DFT code (150 atoms): 636 s on 16 vCPUs (AMD EPYC).", "PBEsol single point, with a search for lower electronic states, in the DFT code, 2 runs (150 atoms): 31 to 41 s each on one H200.", "RPBE single point, with a search for lower electronic states, in the DFT code (150 atoms): 1,356 s on 16 vCPUs (Intel Xeon).", "RPBE single point, with a search for lower electronic states, in the DFT code, 2 runs (150 atoms): 27 to 40 s each on one H200.", "r²SCAN relaxation (150 atoms): 25 s on one H200.", "r²SCAN relaxation, 2 runs (150 atoms): 370 to 767 s each on 16 vCPUs (AMD EPYC, Intel Xeon).", "r²SCAN single point, with a search for lower electronic states, in the DFT code, in which at least one calculation stopped for want of memory: 312 s on 16 vCPUs (AMD EPYC).", "r²SCAN single point, with a search for lower electronic states, in the DFT code (150 atoms): 118 s on one H100.", "PBEsol single point, with a search for lower electronic states, in the DFT code (150 atoms): 59 s on one H100.", "RPBE single point, with a search for lower electronic states, in the DFT code (150 atoms): 43 s on one H100."]}